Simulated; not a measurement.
{"property": "segregation of a dopant, solute or vacancy to a planar fault", "host": "AlN", "host_structure": "wurtzite", "fault": "I1 stacking fault on (0 0 0 1)", "guest": "C on a site of N, at a charge of −1", "series": ["Guests on sites of N at the I1 stacking fault on (0 0 0 1) in wurtzite AlN"], "definition": "A segregation energy is that of the cell with the guest at a site, less that with it at the reference, 13.4 Å from the fault's middle. A negative one means that the fault binds the guest. The cell has a uniform background of opposite charge, and no free carriers. The record is for this charge alone, which needn't be the stable one. The fault is polar: in r²SCAN an electron's potential energy steps by −0.291 eV across it, as the height rises towards the cation face. So a negative guest lies 0.291 eV higher anywhere below the fault, until free carriers screen the step. Its energies are shifted to count from the crystal on the other side, with the repeated cell's own field taken out. Every method takes r²SCAN's step, so they agree more than they otherwise would.", "method": "r²SCAN, with plane waves and PAW, in a fixed periodic cell of 264 sites, in which the faults lie 27 Å apart and the guest 10.8 Å from its images. The learned potential PET-MAD, which knows no charge, relaxed 24 starts, with the guest or its neighbours pushed off each site. r²SCAN relaxed every atom, from each ideal site, shaken and without symmetry. The plane waves faded out smoothly about a cutoff of 510 eV, with Gaussian smearing of 0.01 eV, and energies are taken to zero width. The k-mesh was 2×2×1, shifted off Γ. The DFT code's search for lower electronic states ran on each final structure, and included magnetic ones. HSE06 and PBEsol repeated the main sites as single points on r²SCAN's structures, at 480 and 480 eV. The structures were scaled by 1.002 for PBEsol, which brings the pure host to that functional's own volume. There is no spin–orbit coupling, and no vibration or temperature. Neighbours are listed out to 2.30 Å, or to 1.22 times the nearest one's distance if that is more.", "known_errors": "No segregation energy has been checked against a measurement. Wider or longer cells moved ten guests' energies by 0.003 eV (3%) on average, and at most by 0.019. A search with about three times the starts, and harder shakes, changed one of 32 cases drawn at random by over 0.01 eV: an interstitial H, by 0.08. None of those guests had a lone pair.", "segregation_energy_on_the_site_nearest_the_fault's_middle_eV": {"r2SCAN": 0.015, "HSE06": 0.016, "PBEsol": 0.019}, "agreement": "The methods agree on the sign. They span 0.004, or 24% of their mean size.", "lowest_site_near_the_fault": {"height_ang": 3.45, "segregation_energy_eV": {"r2SCAN": 0.001, "HSE06": 0.0, "PBEsol": 0.006}}, "sites": [{"height_ang": 0.95, "segregation_energy_eV": {"r2SCAN": 0.015, "HSE06": 0.016, "PBEsol": 0.019}, "r2SCAN": {"without_the_guest": {"stacking": "cubic", "neighbours_ang": "3 Al at 1.893, 1 Al at 1.911", "bader_charge_e": -2.5}, "neighbours_ang": "3 Al at 1.893, 1 Al at 1.912", "move_off_the_site_ang": 0.04, "bader_charge_e": -3.08, "gap_on_a_mesh_that_misses_the_band_edges_eV": 4.26}}, {"height_ang": -1.55, "segregation_energy_eV": {"r2SCAN": 0.287, "HSE06": 0.285, "PBEsol": 0.28}, "r2SCAN": {"without_the_guest": {"stacking": "hexagonal", "neighbours_ang": "3 Al at 1.889, 1 Al at 1.899", "bader_charge_e": -2.5}, "neighbours_ang": "3 Al at 1.887, 1 Al at 1.903", "move_off_the_site_ang": 0.03, "bader_charge_e": -3.08, "gap_on_a_mesh_that_misses_the_band_edges_eV": 4.06}}, {"height_ang": 3.45, "segregation_energy_eV": {"r2SCAN": 0.001, "HSE06": 0.0, "PBEsol": 0.006}, "r2SCAN": {"without_the_guest": {"stacking": "hexagonal", "neighbours_ang": "3 Al at 1.889, 1 Al at 1.898", "bader_charge_e": -2.5}, "neighbours_ang": "3 Al at 1.887, 1 Al at 1.906", "move_off_the_site_ang": 0.04, "bader_charge_e": -3.09, "gap_on_a_mesh_that_misses_the_band_edges_eV": 4.33}}, {"height_ang": -4.04, "segregation_energy_eV": {"r2SCAN": 0.295}, "r2SCAN": {"without_the_guest": {"stacking": "hexagonal", "neighbours_ang": "3 Al at 1.889, 1 Al at 1.898", "bader_charge_e": -2.5}, "neighbours_ang": "3 Al at 1.887, 1 Al at 1.905", "move_off_the_site_ang": 0.04, "bader_charge_e": -3.09, "gap_on_a_mesh_that_misses_the_band_edges_eV": 4.05}}, {"height_ang": -11.52, "segregation_energy_eV": {"r2SCAN": 0.292}, "r2SCAN": {"without_the_guest": {"stacking": "hexagonal", "neighbours_ang": "3 Al at 1.889, 1 Al at 1.898", "bader_charge_e": -2.5}, "neighbours_ang": "3 Al at 1.887, 1 Al at 1.905", "move_off_the_site_ang": 0.04, "bader_charge_e": -3.09, "gap_on_a_mesh_that_misses_the_band_edges_eV": 3.93}}, {"height_ang": 13.41, "role": "the reference", "stands_at_eV": 0.0, "r2SCAN": {"without_the_guest": {"stacking": "hexagonal", "neighbours_ang": "3 Al at 1.889, 1 Al at 1.898", "bader_charge_e": -2.5}, "neighbours_ang": "3 Al at 1.887, 1 Al at 1.905", "move_off_the_site_ang": 0.04, "bader_charge_e": -3.09, "gap_on_a_mesh_that_misses_the_band_edges_eV": 3.94}}], "clean_fault_r2SCAN": {"energy_mJ_per_m2": 105, "expansion_along_the_normal_ang": 0.036, "volume_for_each_site_ang3": 10.42}, "perfect_crystal_r2SCAN": {"space_group": "P6_3mc (186)", "unstrained_cell_to_which_the_indices_refer": {"a_ang": 3.107, "b_ang": 3.107, "c_ang": 4.979, "alpha": 90.0, "beta": 90.0, "gamma": 120.0}, "bulk_modulus_at_fixed_shape_and_sites_GPa": 211, "unstrained_gap_eV": 4.91}, "structures_r2SCAN": {"about": "The atoms are those nearest the guest, in Å from it, with z along the fault's normal.", "cell_ang": [[9.321, -5.382, 0.0], [0.0, 10.763, 0.0], [-1.554, 0.897, 27.42]], "at_a_height_of_0.95_ang": ["C 0.000 0.000 0.000", "Al -1.560 0.901 0.580", "Al 1.560 0.901 0.580", "Al 0.000 -1.802 0.580", "Al 0.000 0.000 -1.912", "Al 0.000 0.000 2.994", "N -1.583 0.914 2.507", "N 1.583 0.914 2.507", "N 0.000 -1.828 2.507", "N 0.000 1.810 -2.558", "N -1.567 -0.905 -2.558", "N 1.567 -0.905 -2.558", "N 1.575 2.719 -0.021", "N 3.143 0.004 -0.021", "N -1.568 -2.724 -0.021", "N 1.567 -2.724 -0.021", "N -3.143 0.004 -0.021", "N -1.575 2.719 -0.021"], "at_the_reference": ["C 0.000 0.000 0.000", "Al -1.558 -0.900 0.568", "Al 0.000 1.799 0.568", "Al 1.558 -0.900 0.568", "Al 0.000 0.000 -1.905", "Al 0.000 0.000 2.979", "N 0.000 1.829 2.493", "N -1.584 -0.914 2.493", "N 1.584 -0.914 2.493", "N 1.566 -0.904 -2.557", "N -1.567 -0.904 -2.557", "N 0.000 1.809 -2.557", "N 1.563 2.725 -0.028", "N 3.141 -0.009 -0.028", "N -1.578 -2.716 -0.028", "N 1.578 -2.716 -0.028", "N -3.141 -0.009 -0.028", "N -1.563 2.725 -0.028"]}, "run_times": ["r²SCAN relaxation of the perfect crystal, in the DFT code (4 atoms): 10 s on 8 vCPUs (AMD EPYC).", "r²SCAN relaxation of a fault, with single points of it and of the perfect crystal, in the DFT code, 2 runs (22 to 38 atoms): 43 to 101 s each on 16 vCPUs (AMD EPYC).", "a search of a guest's sites and forms on the learned potential PET-MAD (264 atoms): 112 s on 16 vCPUs (Intel Xeon).", "r²SCAN runs of the wide cell without a guest, in the DFT code, 2 runs (264 atoms): 30 to 72 s each on 16 vCPUs (AMD EPYC, Intel Xeon).", "r²SCAN relaxation and single point of a guest at one site, in the DFT code, 6 runs (264 atoms): 175 to 631 s each on 16 vCPUs (AMD EPYC, Intel Xeon).", "HSE06 single points on r²SCAN's structures, in the DFT code (264 atoms): 2,630 s on 32 vCPUs (AMD EPYC 9755).", "PBEsol search for the perfect crystal's volume, in the DFT code (4 atoms): 4 s on 8 vCPUs (AMD EPYC).", "PBEsol single points on r²SCAN's structures, in the DFT code, 4 runs (264 atoms): 132 to 184 s each on 16 vCPUs (Intel Xeon, Intel Xeon 6975P-C)."]}